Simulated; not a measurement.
{"material": "I4/mmm Dy₂O₂Te(101) on Fd-3m Si(111)", "family": "junctions of semiconductors and insulators", "design": {"substrate": "Si", "film": "Dy2O2Te", "fit": 1}, "method": "One abrupt interface between two stoichiometric slabs in vacuum, at 0 K, with the film strained to the substrate. Indices are on the axes of each space group's standard setting. Each crystal was relaxed beforehand in r²SCAN+rVV10 in VASP. The learned potential PET-MAD ranked its faces and endings, and with D3 chose the arrangement, and but for magnetic metals and some other magnets set the film's thinning and inner displacements and each slab's far face, which DFT holds as they are. r²SCAN+rVV10 in our DFT code (PAW, 480 eV, dipole correction) relaxed up to 6 Å on each side of the interface, and the same atoms of each slab alone, for up to three pairs of endings. The values are those of the pair with the highest work of separation less the cost of its two cuts, which is the potential's less what the bare slabs gain in DFT. A bare slab of diamond, Si, Ge or SiC is then run again, as a single point, from parallel and opposed spins on its atoms that lack a fourth neighbour. If that lowers it by over 0.02 J/m², the joined cell is run from the same start. A cell that spin lowers by over 0.005 J/m², and leaves with a force of over 0.3 eV/Å, is relaxed again with it, and each cell's lowest state counts. That is done for the first pair of endings, and for any other that trails it by less than the first's bare slabs gain plus 0.15 J/m², and their ranking then counts each joined cell's gain too. Band edges are those of the unstrained bulk crystals in HSE06, plus any spin–orbit shift, lined up by the atoms' potentials in each slab's middle, and followed to the interface along any field there. The spin–orbit shifts of Dy₂O₂Te are from r²SCAN in VASP.", "check_against_measurements": {"summary": "The valence offsets were compared with published measurements on 103 pairs, whatever face was measured, and the conduction offsets on 40, many of them derived from measured gaps. They were 0.91 and 0.93 eV off (root mean square). Half of the valence offsets were within 0.38 eV, but 19 missed by over 1 eV, and the worst by 3.9 eV. Sorted afterwards, those with a face that is said to be made neutral by a partly filled plane, or with a warning of a field, did no better than predicting no change, and those with a gap of over 6 eV were about 1.2 eV off. The work and the dipole are unchecked. About a fifth of the library was added after this comparison: most of its magnets, ordered alloys and semimetals, every crystal of over 24 atoms, and those with Pr, Nd or a noble gas.", "properties": {"valence offset": {"bar": "missed, with a mean error in a change of 0.92 eV, against a bar of 0.35 and 1.76 for predicting no change", "least_change_taken_as_resolved": "0.95 eV"}, "conduction offset": {"bar": "missed, with a mean error in a change of 0.70 eV, against a bar of 0.35 and 1.42 for predicting no change", "least_change_taken_as_resolved": "0.95 eV"}}}, "known_limit": "Where our DFT code holds a lanthanide's 4f shell in the core, it uses pslibrary's PAW files with an added f projector. That projector was set by agreement with VASP, so a repeat in VASP isn't wholly independent. Our DFT code often warns that a k-mesh, which is shifted off Γ, lacks the crystal's symmetry. For 107 bulk crystals with that warning, the HSE06 gaps were within 0.1 eV of VASP's. Its effect on the slabs is untested.", "warnings": ["The 4f electrons of Dy are held in the core, as for a trivalent atom, by pslibrary's PAW files with an added f projector that was set by agreement with VASP.", "Nothing tests how far the two crystals would react in time, or whether this interface could be grown. Other faces, endings or oxygen contents can give very different values."], "caution": "Some of these results are doubtful; see the notes after them.", "substrate": {"formula": "Si", "space_group": "Fd-3m", "lattice_lengths_A": [5.431, 5.431, 5.431], "face": "(111)", "cells_in_the_ending": 1, "outer_planes_before_relaxing": "Si, Si at 0.8 Å", "hse06_gap_eV": 1.12, "r2scan_rvv10_gap_without_spin_orbit_coupling_eV": 0.72, "spin_orbit_coupling_included": false, "bare_ionisation_energy_eV": 5.18, "bare_electron_affinity_eV": 4.06}, "film": {"formula": "Dy2O2Te", "space_group": "I4/mmm", "lattice_lengths_A": [3.899, 3.899, 12.369], "face": "(101)", "cells_in_the_ending": 1, "outer_planes_before_relaxing": "Dy, O at 0.3 Å, Te at 1.3 Å, O at 2.2 Å", "on_the_relaxed_bare_face": "each element's outermost atom lies at a depth of 0.0 Å for O, 0.0 Å for Dy and 1.0 Å for Te", "note": "The lattice lengths are the unstrained crystal's, and the bare levels the strained film's.", "hse06_gap_eV": 1.67, "r2scan_rvv10_gap_without_spin_orbit_coupling_eV": 1.45, "spin_orbit_coupling_included": true, "bare_ionisation_energy_eV": 3.32, "bare_electron_affinity_eV": 1.65}, "fit": "2 cells of Dy₂O₂Te(101) on 4 of Si(111), with [010] along [10-1], in 51.1 Å² and 128 atoms; the film is strained by +2.6% and −1.5% in the plane and −0.2% along its normal", "values": {"valence_offset_eV": -0.12, "conduction_offset_eV": 0.43, "work_of_separation_J_per_m2": 1.19, "shortest_distance_across_A": 1.72, "interface_dipole_eV": -1.98, "alignment": "between types I and II, as the two valence edges are nearly level"}, "standard_errors": {}, "definitions": {"valence_offset_eV": "The film's valence edge less the substrate's.", "conduction_offset_eV": "The film's conduction edge less the substrate's.", "work_of_separation_J_per_m2": "The energy to part the interface into two relaxed slabs, with the film still strained.", "shortest_distance_across_A": "The shortest distance between an atom of the substrate and one of the film.", "interface_dipole_eV": "How far joining raises the film's levels against the substrate's, from where a common vacuum level puts them."}, "search": ["the learned potential PET-MAD, with D3's dispersion, relaxed 32 placings, and has a work of separation of 1.28 J/m² for this one", "Si ends, before relaxing and in one cell of its face, in Si, Si at 0.8 Å", "Dy₂O₂Te ends, before relaxing and in one cell of its face, in Dy, O at 0.3 Å, Te at 1.3 Å, O at 2.2 Å", "the far face of Si, away from the interface, is capped with hydrogen, which the count of atoms includes", "the potential has no spin, and was given Y in place of Dy"], "other_endings": [], "bonding": "shortest distance across 1.72 Å (O–Si, the film's atom first); contacts within 1.17 times their covalent radii and 0.7 Å of both atoms' shortest: O–Si 2.0 per nm² at 1.72 Å, Dy–Si 9.8 per nm² at 2.93–3.43 Å", "structure": {"cell_A": [[3.84, 0.0, 0.0], [0.0, 13.303, 0.0], [0.0, 0.0, 60.48]], "symbols": "Si Si Si Si Si Si Si Si Si Si Si Si Si Si Si Si H Si Si Si Si Si Si Si Si Si Si Si Si Si Si Si Si H Si Si Si Si Si Si Si Si Si Si Si Si Si Si Si Si H Si Si Si Si Si Si Si Si Si Si Si Si Si Si Si Si H Dy O Te O Dy Dy O Te O Dy Dy O Te O Dy Dy O Te O Dy Dy O Te O Dy Dy O Te O Dy Dy O Te O Dy Dy O Te O Dy Dy O Te O Dy Dy O Te O Dy Dy O Te O Dy Dy O Te O Dy", "substrate_atoms": 68, "positions_from_the_learned_potential_A": [[0.01, 0.0, 8.07], [1.93, 1.11, 8.83], [1.93, 1.11, 11.18], [0.01, 2.22, 11.96], [3.84, 2.22, 14.3], [0.0, 0.0, 15.09], [0.0, 0.0, 17.44], [1.92, 1.11, 18.22], [1.92, 1.11, 20.57], [0.0, 2.22, 21.36], [0.0, 2.22, 23.71], [0.0, 0.0, 24.49], [3.83, 13.3, 26.83], [1.91, 1.09, 27.61], [1.91, 1.11, 29.96], [3.83, 2.2, 30.66], [0.01, 0.01, 6.58], [1.93, 3.33, 8.07], [0.01, 4.44, 8.83], [0.01, 4.44, 11.18], [1.93, 5.55, 11.96], [1.92, 5.54, 14.3], [1.92, 3.33, 15.09], [1.92, 3.33, 17.44], [3.84, 4.43, 18.22], [3.84, 4.43, 20.57], [1.92, 5.54, 21.36], [1.92, 5.54, 23.71], [1.92, 3.33, 24.49], [1.91, 3.32, 26.84], [3.83, 4.44, 27.58], [3.83, 4.42, 29.93], [1.91, 5.46, 30.81], [1.93, 3.33, 6.58], [0.01, 6.66, 8.07], [1.93, 7.76, 8.83], [1.93, 7.76, 11.18], [0.01, 8.87, 11.96], [3.84, 8.87, 14.3], [0.0, 6.65, 15.09], [0.0, 6.65, 17.44], [1.92, 7.76, 18.22], [1.92, 7.76, 20.57], [0.0, 8.87, 21.36], [0.0, 8.87, 23.71], [0.0, 6.65, 24.49], [3.83, 6.68, 26.88], [1.91, 7.77, 27.74], [1.91, 7.74, 30.17], [3.83, 8.97, 30.88], [0.01, 6.66, 6.58], [1.93, 9.98, 8.07], [0.01, 11.09, 8.83], [0.01, 11.09, 11.18], [1.93, 12.2, 11.96], [1.92, 12.19, 14.3], [1.92, 9.98, 15.09], [1.92, 9.98, 17.44], [3.84, 11.09, 18.22], [3.84, 11.09, 20.57], [1.92, 12.19, 21.36], [1.92, 12.19, 23.71], [1.92, 9.98, 24.49], [1.91, 9.95, 26.84], [3.83, 11.07, 27.57], [3.83, 11.13, 29.89], [1.91, 12.2, 30.73], [1.93, 9.98, 6.58], [1.91, 7.58, 53.89], [3.83, 8.58, 53.9], [1.91, 11.88, 52.9], [1.91, 8.32, 51.92], [3.83, 9.39, 51.72], [1.91, 6.65, 50.4], [3.83, 7.77, 50.11], [1.91, 10.78, 49.19], [1.91, 7.15, 48.26], [3.83, 8.21, 47.92], [3.83, 12.15, 46.74], [3.83, 6.56, 46.4], [1.91, 9.58, 45.48], [3.83, 12.6, 44.55], [3.83, 7.01, 44.21], [3.83, 10.95, 43.03], [1.91, 12.01, 42.69], [1.91, 8.38, 41.77], [3.83, 11.39, 40.84], [1.91, 12.46, 40.5], [3.83, 9.74, 39.32], [1.91, 10.81, 38.98], [1.9, 7.21, 38.06], [3.83, 10.12, 37.1], [1.91, 11.26, 36.78], [3.83, 8.46, 35.65], [1.91, 9.55, 35.13], [1.91, 6.11, 34.46], [3.82, 9.39, 32.55], [1.9, 10.51, 33.15], [3.83, 0.93, 53.89], [1.91, 1.93, 53.9], [3.83, 5.23, 52.9], [3.83, 1.67, 51.92], [1.91, 2.74, 51.72], [3.83, 0.0, 50.4], [1.91, 1.12, 50.11], [3.83, 4.13, 49.19], [3.83, 0.49, 48.26], [1.91, 1.56, 47.92], [1.91, 5.5, 46.74], [1.91, 13.22, 46.4], [3.83, 2.93, 45.48], [1.91, 5.94, 44.55], [1.91, 0.36, 44.21], [1.91, 4.29, 43.03], [3.83, 5.36, 42.69], [3.83, 1.73, 41.77], [1.91, 4.74, 40.84], [3.83, 5.81, 40.5], [1.91, 3.09, 39.32], [3.83, 4.16, 38.98], [3.83, 0.49, 38.05], [1.91, 3.54, 37.15], [3.83, 4.61, 36.81], [1.91, 1.94, 35.52], [3.83, 2.99, 35.34], [3.83, 12.6, 34.44], [1.91, 2.7, 33.49], [3.83, 3.67, 33.23]], "relaxed_positions_A": [[0.01, 0.0, 8.07], [1.93, 1.11, 8.83], [1.93, 1.11, 11.18], [0.01, 2.22, 11.96], [3.84, 2.22, 14.3], [0.0, 0.0, 15.09], [0.0, 0.0, 17.44], [1.92, 1.11, 18.22], [1.92, 1.11, 20.57], [0.0, 2.22, 21.36], [0.0, 2.22, 23.71], [0.0, 0.0, 24.49], [3.84, 13.29, 26.84], [1.92, 1.09, 27.62], [1.91, 1.09, 29.97], [3.83, 2.17, 30.66], [0.01, 0.01, 6.58], [1.93, 3.33, 8.07], [0.01, 4.44, 8.83], [0.01, 4.44, 11.18], [1.93, 5.55, 11.96], [1.92, 5.54, 14.3], [1.92, 3.33, 15.09], [1.92, 3.33, 17.44], [3.84, 4.43, 18.22], [3.84, 4.43, 20.57], [1.92, 5.54, 21.36], [1.92, 5.54, 23.71], [1.92, 3.33, 24.49], [1.92, 3.31, 26.86], [3.84, 4.43, 27.62], [3.83, 4.41, 29.97], [1.91, 5.47, 30.85], [1.93, 3.33, 6.58], [0.01, 6.66, 8.07], [1.93, 7.76, 8.83], [1.93, 7.76, 11.18], [0.01, 8.87, 11.96], [3.84, 8.87, 14.3], [0.0, 6.65, 15.09], [0.0, 6.65, 17.44], [1.92, 7.76, 18.22], [1.92, 7.76, 20.57], [0.0, 8.87, 21.36], [0.0, 8.87, 23.71], [0.0, 6.65, 24.49], [3.84, 6.67, 26.9], [1.92, 7.77, 27.75], [1.91, 7.72, 30.17], [3.83, 8.94, 30.88], [0.01, 6.66, 6.58], [1.93, 9.98, 8.07], [0.01, 11.09, 8.83], [0.01, 11.09, 11.18], [1.93, 12.2, 11.96], [1.92, 12.19, 14.3], [1.92, 9.98, 15.09], [1.92, 9.98, 17.44], [3.84, 11.09, 18.22], [3.84, 11.09, 20.57], [1.92, 12.19, 21.36], [1.92, 12.19, 23.71], [1.92, 9.98, 24.49], [1.92, 9.95, 26.84], [3.84, 11.07, 27.57], [3.84, 11.1, 29.9], [1.92, 12.19, 30.71], [1.93, 9.98, 6.58], [1.91, 7.59, 53.79], [3.83, 8.59, 53.8], [1.91, 11.9, 52.8], [1.91, 8.33, 51.82], [3.83, 9.4, 51.62], [1.91, 6.66, 50.3], [3.83, 7.78, 50.01], [1.91, 10.8, 49.09], [1.91, 7.16, 48.16], [3.83, 8.22, 47.82], [3.83, 12.16, 46.64], [3.83, 6.58, 46.3], [1.91, 9.59, 45.38], [3.83, 12.61, 44.45], [3.83, 7.02, 44.11], [3.83, 10.96, 42.93], [1.91, 12.02, 42.59], [1.91, 8.39, 41.67], [3.83, 11.4, 40.74], [1.91, 12.47, 40.4], [3.83, 9.76, 39.22], [1.91, 10.82, 38.88], [1.91, 7.23, 37.97], [3.83, 10.14, 37.01], [1.91, 11.28, 36.69], [3.83, 8.48, 35.57], [1.91, 9.57, 35.07], [1.91, 6.14, 34.37], [3.83, 9.36, 32.55], [1.91, 10.47, 33.09], [3.83, 0.94, 53.79], [1.91, 1.94, 53.8], [3.83, 5.24, 52.8], [3.83, 1.68, 51.82], [1.91, 2.75, 51.62], [3.83, 0.01, 50.3], [1.91, 1.13, 50.01], [3.83, 4.14, 49.09], [3.83, 0.51, 48.16], [1.91, 1.57, 47.82], [1.91, 5.51, 46.64], [1.91, 13.23, 46.3], [3.83, 2.94, 45.38], [1.91, 5.96, 44.45], [1.91, 0.37, 44.11], [1.91, 4.31, 42.93], [3.83, 5.37, 42.59], [3.83, 1.74, 41.67], [1.91, 4.75, 40.74], [3.83, 5.82, 40.4], [1.91, 3.1, 39.22], [3.83, 4.17, 38.88], [3.83, 0.5, 37.96], [1.91, 3.54, 37.04], [3.83, 4.61, 36.71], [1.91, 1.96, 35.36], [3.83, 3.01, 35.21], [3.83, 12.62, 34.3], [1.91, 2.77, 33.35], [3.83, 3.75, 33.12]], "largest_force_eV_per_A": 0.121}, "spins_of_the_dangling_bonds": ["from a start with opposed spins, and in our DFT code's spheres, the 4 atoms with dangling bonds on Si's joining face keep 0.23 µB, of both signs, when it's bare, and 0.00 to 0.12 µB, of both signs, in the joined cell", "spin on the dangling bonds of its joining face lowers Si's bare slab by 0.21 J/m², once it's relaxed again", "starting the dangling bonds with spin lowers the joined cell by 0.01 J/m²"], "notes_on_the_results": {"warnings": ["Alone, the slab of Si isn't fully reconstructed, and only its spins keep states out of the depths of its gap. Its bare levels, the dipole and the work may therefore be far from a real surface's, and so may the line-up where the crystals hardly bond.", "The joined cell has next to no gap in r²SCAN, so the offsets depend on how the states there are filled.", "The dangling bonds' spins were started only in the collinear ways that the method names, on structures that were found without them. r²SCAN often favours magnetism too much, and the real face may have none."]}, "run_times": ["structure search with the learned potential PET-MAD and D3 (128 atoms): 212 s on 16 vCPUs (AMD EPYC).", "r²SCAN+rVV10 potentials and edges of a bulk crystal in our DFT code, 2 runs (2 to 5 atoms): 5 to 16 s each on 16 vCPUs (AMD EPYC, Intel Xeon).", "HSE06 band edges of a bulk crystal in our DFT code (2 atoms): 6 s on 16 vCPUs (Intel Xeon).", "HSE06 band edges of a bulk crystal in our DFT code (5 atoms): 61 s on 16 vCPUs (AMD EPYC).", "r²SCAN+rVV10 relaxation of a slab in our DFT code, 3 runs (60 to 128 atoms): 32 to 313 s each on 16 vCPUs (AMD EPYC, Intel Xeon).", "r²SCAN+rVV10 single point of a slab in our DFT code, 3 runs (60 to 128 atoms): 18 to 158 s each on 16 vCPUs (AMD EPYC).", "r²SCAN+rVV10 single point of a slab, from further starts of its spins, in our DFT code, 4 runs (68 to 128 atoms): 39 to 295 s each on 16 vCPUs (AMD EPYC, Intel Xeon).", "r²SCAN+rVV10 relaxation of a slab, from further starts of its spins, in our DFT code (68 atoms): 89 s on 16 vCPUs (AMD EPYC).", "HSE06 band edges of Si, at listed points and over the zone, in our DFT code (2 atoms): 7 s on 16 vCPUs (AMD EPYC).", "HSE06 band edges of Dy₂O₂Te, at listed points and over the zone, in our DFT code (5 atoms): 11 s on 16 vCPUs (AMD EPYC)."]}